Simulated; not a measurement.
{"property": "ideal shear strength", "host": "VSi2", "host_structure": "C40", "load": "shear on (0 0 0 1) along [-1 2 -1 0]", "series": ["Ideal strengths of C40 VSi2", "The ideal strength of C40 crystals in shear on (0 0 0 1) along [-1 2 -1 0]"], "definition": "The crystal's (0 0 0 1) planes, whose normal is z, are sheared evenly towards [-1 2 -1 0], which is x, with its atoms and the other five stresses relaxed. The ideal strength is the first peak of the true stress against the engineering strain, along a path that keeps the cell's periodicity and the symmetry that the load leaves. It is an upper bound for a crystal with no defects, and real ones usually fail far below it.", "method": "r²SCAN, PBEsol and RPBE each relaxed the crystal and followed its own path, in VASP 6.6.1 (a patched build), in a cell of 9 atoms with 972 k-points and Methfessel–Paxton smearing of 0.2 eV. All values are from plane waves to 600 eV and the PAW datasets V_sv_GW and Si. Stresses were corrected for the basis's Pulay stress. An optimiser of ours relaxed whatever the load's symmetry leaves free, until what was left should change the stress by about 1% or 0.02 GPa, though a point, even the peak, can be some 6% high where the crystal is about to give way. The highest point was then nudged, within that symmetry, and relaxed again more tightly. A fall of under 2% or 0.12 GPa isn't counted as a peak. The peak is the highest calculated point, so its strain can be off by half a step, and its stress can be about 2% low. The runs had no spin, and at the highest stress a start from parallel moments found no lower state. r²SCAN's path was tested near its highest stress, and further back if it was unstable there. The test took the phonons by finite displacements (Phonopy), at Γ alone, and long waves in every direction from the elastic constants under that stress. It misses instabilities at other wavevectors, and any that has healed by that strain. Wavevectors are in the conventional cell's reciprocal vectors. There is no spin–orbit coupling, zero-point motion or temperature.", "known_errors": "On the cases calculated so far, the main method missed its check against published measurements, most of them taken from abstracts or at second hand: a crystal's lowest limit in shear differed from the stress at an indenter's first pop-in by 38% (1.9 GPa) at the median of 22 crystals, and was the higher in 12, and the order was right in 83% of the pairs whose measurements differ by over 30%. In a sample of cases, a finer k-mesh with less smearing moved most peaks by under 1%, but several metals' by up to 7%. Where a curve pauses, the mesh can also decide whether that pause counts as the first peak, and so change the value severalfold. Single points in a second code, our DFT code, on the same structures gave most peak stresses within 2%, and all over 1 GPa within 6%. A metal's first slope is less certain than its peak. ", "peak_stress_GPa": {"r2SCAN": 23.9, "PBEsol": 22.9, "RPBE": 21.2}, "agreement": "The methods span 2.7 GPa, or 12% of their mean size.", "strain_at_the_peak_percent": {"r2SCAN": 20.1, "PBEsol": 20.0, "RPBE": 20.0}, "how_the_path_ends": {"r2SCAN, PBEsol and RPBE": "The stress passes through a smooth peak."}, "earlier_instability": "In r²SCAN no tested phonon or long wave is clearly unstable at a strain of 19.2%, where the stress is 100% of its highest.", "peak_stress_over_modulus_under_this_load_r2SCAN": 0.164, "unstrained_crystal": {"space_group": "P6_222 (180)", "conventional_cell_to_which_the_indices_refer": {"r2SCAN": {"a_ang": 4.531, "c_ang": 6.324, "gamma": 120.0}, "PBEsol": {"a_ang": 4.525, "c_ang": 6.324, "gamma": 120.0}, "RPBE": {"a_ang": 4.589, "c_ang": 6.397, "gamma": 120.0}}, "modulus_under_this_load_from_the_elastic_constants_r2SCAN_GPa": 146, "the_same_from_a_parabola_through_the_path's_first_three_points_r2SCAN_GPa": 146, "structure_r2SCAN": {"cell_ang": [[-2.266, -3.924, 0.0], [4.531, 0.0, 0.0], [0.0, 0.0, 6.324]], "atoms_ang": ["V -1.133 -1.962 3.162", "V 2.266 0.000 1.054", "V 1.133 -1.962 5.270", "Si 1.105 -0.638 3.162", "Si 2.266 -2.648 1.054", "Si 3.426 -0.638 5.270", "Si 1.161 -3.286 3.162", "Si 0.000 -1.276 1.054", "Si -1.161 -3.286 5.270"]}}, "path_r2SCAN": {"columns": ["strain_percent", "stress_GPa", "energy_meV_per_atom", "volume_change_percent", "strain_along_z_percent", "the_Si–Si_bond_that_stretches_most_ang"], "rows": ["0.0 | 0.0 | 0.0 | 0.0 | 0.0 | 2.464", "1.4 | 2.05 | 1.1 | 0.0 | 0.0 | 2.471", "3.5 | 5.1 | 7.0 | 0.0 | 0.1 | 2.484", "7.0 | 10.1 | 27.7 | 0.1 | 0.2 | 2.508", "10.5 | 14.9 | 61.9 | 0.1 | 0.5 | 2.538", "14.0 | 19.3 | 108.6 | 0.3 | 0.8 | 2.573", "17.5 | 22.7 | 166.0 | 0.6 | 1.4 | 2.615", "19.2 | 23.8 | 197.9 | 0.8 | 1.7 | 2.634", "20.1 | 23.9 | 213.5 | 0.9 | 1.9 | 2.64", "21.0 | 23.8 | 230.6 | 0.9 | 2.0 | 2.648", "24.5 | 9.31 | 264.1 | 1.7 | 1.7 | 2.538"]}, "tests_of_stability_r2SCAN": {"columns": ["strain_percent", "lowest_phonon", "stiffness_of_the_softest_long_wave_GPa"], "rows": ["19.2 | 2.66 THz at Γ | 40.6"]}, "path_PBEsol_strain_percent_and_stress_GPa": "0.0 0.0; 1.4 1.95; 3.5 4.86; 7.0 9.64; 10.5 14.2; 14.0 18.4; 17.5 21.8; 19.2 22.9; 20.0 22.9; 21.0 22.8; 24.5 9.19", "path_RPBE_strain_percent_and_stress_GPa": "0.0 0.0; 1.4 1.82; 3.5 4.54; 7.0 8.98; 10.5 13.2; 14.0 17.0; 17.5 20.1; 19.2 21.1; 20.0 21.2; 21.0 21.0; 24.5 7.69", "at_the_highest_stress_r2SCAN": {"space_group": "C2 (5)", "stresses_xx_yy_zz_yz_xz_xy_GPa_tension_positive": [0.0, 0.0, 0.01, 0.0, 23.9, 0.0], "bonds_in_the_cell_with_their_lengths_unstrained_and_here_ang": ["2 Si–Si: 2.46 to 2.64", "2 V–Si: 2.49 to 2.66", "2 V–Si: 2.49 to 2.62", "2 V–Si: 2.49 to 2.60", "2 Si–Si: 2.46 to 2.56", "2 V–Si: 2.49 to 2.59", "2 Si–Si: 2.55 to 2.58", "8 more sets", "3 V–Si: 2.65 to 2.60", "2 V–Si: 2.49 to 2.43", "2 V–Si: 2.49 to 2.42"], "new_neighbours_ang": ["1 Si–Si: 2.69", "1 Si–Si: 2.70", "1 V–V: 2.72"], "structure": {"cell_ang": [[-2.254, -3.905, 0.0], [4.508, 0.0, 0.0], [1.27, 0.0, 6.442]], "atoms_ang": ["V -0.594 -2.003 3.204", "V 2.466 0.093 1.074", "V 2.288 -2.003 5.386", "Si 1.663 -0.697 3.226", "Si 2.466 -2.507 1.074", "Si 4.539 -0.697 5.364", "Si 1.685 -3.314 3.234", "Si 0.212 -1.177 1.074", "Si 0.009 -3.314 5.356"]}}, "run_times": ["r²SCAN relaxation of the crystal, in VASP (9 atoms): 629 s on 32 vCPUs (AMD EPYC).", "r²SCAN relaxations along the path, in VASP, 3 runs (9 atoms): 797 to 2,328 s each on 32 vCPUs (AMD EPYC, Intel Xeon).", "r²SCAN single point at the peak, and a trial of moments, in VASP (9 atoms): 932 s on 32 vCPUs (AMD EPYC).", "r²SCAN phonons and stiffness of the unstrained crystal, in VASP (36 atoms): 6,319 s on 32 vCPUs (AMD EPYC).", "r²SCAN phonons and stiffness of the strained crystal, in VASP (9 atoms): 5,548 s on 32 vCPUs (AMD EPYC).", "PBEsol relaxation of the crystal, in VASP (9 atoms): 91 s on 32 vCPUs (AMD EPYC).", "PBEsol relaxations along the path, in VASP, 2 runs (9 atoms): 291 to 1,242 s each on 32 vCPUs (AMD EPYC).", "RPBE relaxation of the crystal, in VASP (9 atoms): 88 s on 32 vCPUs (Intel Xeon).", "RPBE relaxations along the path, in VASP (9 atoms): 1,274 s on 32 vCPUs (AMD EPYC)."]}